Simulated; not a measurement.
{"series": "Thermal ALD from Rh(C2H4)2(acac) and O3", "what_changes": "the film or its face", "about": "These values are gathered from the members' own records, and the series may have further members that aren't given here. A pair of members is compared in the methods that have both. The methods disagree on it if two put it in opposite orders, each by more than any stated margin, and it's otherwise too close to tell if one is within that margin. Signs are counted likewise. A percentage is null where the mean size is within the margin. Agreement between methods doesn't show that they're right.", "quantities": [{"quantity": "the lowest temperature at which the film grows, limited or not, in K", "methods_and_checks": ["Our own mean-field simulations of thermal ALD on one face of the film, every 25 °C from 50 to 650 °C, with rate constants from plane-wave DFT: rev-vdW-DF2's structures and vibrations, and each functional's single points. Doses are 10 Pa of the precursor for 2 s and 100 Pa of each co-reactant for 10 s. optB88-vdW is close kin to rev-vdW-DF2, and RPBE has no dispersion, which can give a molecule a false barrier to landing. The model has only the film's own surface and buries free carbon only where a quantity says so, so it can miss the decomposition that ends a real window. It assumes that by-products never return, so that an uphill cycle can run, that a dose of Si or B limits itself, and that just one layer of a compound film can react in a cycle, and mixes freely. It also assumes that H and a co-reactant's own species don't crowd the precursor's, though in DFT's layers they do. Many windows rest on that, so a note gives rev-vdW-DF2's value with shared crowding where it differs. Each cycle has its own list of steps, whose choice can change a carbon-bearing precursor's growth hundreds of times, and decide whether there is any. A full layer can jam, since a step's products need their whole size in it, which can give a false lack of growth. Growth can be very sensitive to those sizes: making one residue 7% smaller cut one cycle's a hundredfold, and giving fragments that differ only in H their own sizes, in place of one, moved some onsets by over 200 K, in several functionals alike. Growth counts as the film's where it's near its composition, the precursor doesn't go on depositing with its residues, and no one foreign solid stays favoured, with over one atom a nm² of its foreign elements on the face, through all the doses (in unlimited growth, the precursor's) of the last cycle, or of most of the last ones where they swing. One usually is after some dose, so a real film may be impure. Growth doesn't count as self-limited where a longer dose of the precursor, or of a co-reactant with Al or Zn, was found to raise the deposit steeply, to several layers. All four functionals put every checked deposition from a halide, a carbonyl or RuO4 too far uphill, by about half of its enthalpy's mean size, so a lack of growth, or etching, may be false even where they agree. This model missed our pass mark against published processes (70% of each outcome right, and temperatures within 50 K, better than guessing their median and 75% in order). So did an earlier version, whose cases guided its changes. It ran at its own doses, on flat faces, and is fitted to no case, but wasn't built blind to any. Growth counted, self-limited or not, at any temperature that the paper tried, unless one foreign solid stayed favoured. The figures are rev-vdW-DF2's. Its new cases are too few for a pass. Of 6 processes that grew the metal, it grew it in 3, but all of those are just old cases with one more dose. In 6 that grew an oxide or a nitride, it grew no metal, but nothing else either. For 7 precursors, its temperatures of decomposition were a mean 219 K from the published ones (42% of the absolute temperature; +162 K with its sign), or 120 K (23%; +40 K) if their carbon can become graphite, against 85 K for guessing their median. Many of the published ones are only upper bounds, and one is disputed. On the old cases, which are no test of the changes, it grew the metal in 19 of the 24 that did (RPBE in 4, and rev-vdW-DF2 in 2 if every adsorbate crowds every other), and wrongly in 3 of the 11 that didn't. It was off by 78 K (16%; +58 K) in 18 lowest reported temperatures of growth, against 47 K for guessing, and by 267 K (50%; +255 K) in 8 of decomposition, or 126 K (24%; +37 K) with graphite, against 86 K. Temperatures outside 50 to 650 °C count as those ends, and without graphite 9 of the 15 precursors didn't decompose below 650 °C. Most of the processes that grew the metal burn the ligands of Ru, Rh or Ir, and none confirms the model's growth from a chloride, or of a silicide or an aluminide. The model also missed our pass mark on published processes for Co, Cu, Ni, Pt, W and four nitrides, with no silicide or aluminide among them. They were listed beforehand, but the model was then changed after runs on closely related cycles, and a few weren't calculated. In rev-vdW-DF2 it grew the metal in 13 of 15 that did (7 if every adsorbate crowds every other, and 4 in RPBE), though two of those were only a Cu precursor's own decomposition. The count stayed at 13 until more of nitrogen's steps were added, which made it 14, but that came after these results had been seen, so the gain is no test. It grew the metal in just 2 of 12 more that had been set aside as poorer tests. It grew a conducting nitride in 2 of 10 that did, and only from 450 °C. Of 28 that gave an oxide, another nitride or nothing, it wrongly grew the conductor in 11 (4 with that crowding), and nothing in 14. With O₂ or O₃ as the only co-reactant, all 12 processes of Co, Cu, Ni and W really gave oxides, but it gave the metal in 7. It was off by a mean 122 K (23% of the absolute temperature; +89 K with its sign) in 11 lowest reported temperatures of growth, most of all on the nitrides, against 79 K for guessing their median. In 11 temperatures of decomposition, many only bounds and none on Cu or Ni, it was off by 264 K (51%; +264 K), or 135 K (26%; +84 K) with graphite, against 66 K. Those figures count as 650 °C the 2 that didn't grow below that, and the 7 that didn't decompose (1 with graphite)."], "members": [{"member": "Rh(100)", "note": "None up to 923 K in RPBE. With shared crowding, 748 K. The cycles already deposit from 348 K in r²SCAN+rVV10 (solid Rh2O3), and only the favouring of that solid keeps this from counting. How much of it would form wasn't calculated. At 250 °C rev-vdW-DF2 favours solid C after Rh(C2H4)2(acac), by 0.66 eV an atom; and RhO2 after O3, by 0.48 eV an atom. The model keeps such atoms on top, for another dose to remove, so a real film may be less pure, or that solid. The precursor's carbon has no sink in the model's main runs, so any that stays shuts the face, and limits the growth by assumption. A lack of deposition by the precursor alone, or a window's upper end, is therefore no sign that it's stable. In the other limit, if its carbon can also become graphite with no barrier, which may be too easy, the precursor alone first goes on depositing at 175 °C in rev-vdW-DF2. Only bare C atoms and chains become graphite, so any other fragments can jam the face, and delay that by over 100 K. RhO2 leaves as fast as its vapour pressure in the model allows at 350 to 450 °C in RPBE. That rate is an upper bound, and the pressure can be several powers of ten off, so any etching, onset or end of growth there is unsure. Up to 400 °C the film is etched as RhO2 in only some functionals (375 to 400 °C in RPBE), so that may be their error. At 375 °C that gas's vapour pressure is about 1e-17 Pa in rev-vdW-DF2, 1e-23 Pa in r²SCAN+rVV10, 1e-18 Pa in optB88-vdW and 1e-5 Pa in RPBE. Near or below the simulated amounts of O*, DFT's layers rebuild the face or react, so their saturation is unsure, and a real face may go on reacting.", "rev-vdW-DF2": 348.0, "r²SCAN+rVV10": 373.0, "optB88-vdW": 373.0}, {"member": "Rh(111)", "note": "None up to 923 K in RPBE. With shared crowding, 573 K. The cycles already deposit from 323 K in rev-vdW-DF2 (solid RhO2), 373 K in r²SCAN+rVV10 (solid RhO2) and 348 K in optB88-vdW (solid RhO2), and only the favouring of that solid keeps this from counting. How much of it would form wasn't calculated. At 275 °C rev-vdW-DF2 favours solid C after Rh(C2H4)2(acac), by 1.02 eV an atom; and RhO2 after O3, by 1.21 eV an atom. The model keeps such atoms on top, for another dose to remove, so a real film may be less pure, or that solid. Its outcome depends on steps whose tops weren't found. The precursor's carbon has no sink in the model's main runs, so any that stays shuts the face, and limits the growth by assumption. A lack of deposition by the precursor alone, or a window's upper end, is therefore no sign that it's stable. In the other limit, if its carbon can also become graphite with no barrier, which may be too easy, the precursor alone first goes on depositing at 150 °C in rev-vdW-DF2. Only bare C atoms and chains become graphite, so any other fragments can jam the face, and delay that by over 100 K. RhO2 leaves as fast as its vapour pressure in the model allows at 350 °C in RPBE. That rate is an upper bound, and the pressure can be several powers of ten off, so any etching, onset or end of growth there is unsure. ", "rev-vdW-DF2": 398.0, "r²SCAN+rVV10": 423.0, "optB88-vdW": 423.0}, {"member": "Rh(211)", "note": "None up to 923 K in RPBE. With shared crowding, 698 K. The cycles already deposit from 398 K in r²SCAN+rVV10 (solid RhO2), and only the favouring of that solid keeps this from counting. How much of it would form wasn't calculated. At 250 °C rev-vdW-DF2 favours solid C after Rh(C2H4)2(acac), by 0.89 eV an atom; and RhO2 after O3, by 1.07 eV an atom. The model keeps such atoms on top, for another dose to remove, so a real film may be less pure, or that solid. In the model all sites are alike, and each fragment and top has the best place that was found, so on this face every site can act as the step's edge, and the terraces have no paths of their own. The precursor's carbon has no sink in the model's main runs, so any that stays shuts the face, and limits the growth by assumption. A lack of deposition by the precursor alone, or a window's upper end, is therefore no sign that it's stable. In the other limit, if its carbon can also become graphite with no barrier, which may be too easy, the precursor alone first goes on depositing at 150 °C in rev-vdW-DF2. Only bare C atoms and chains become graphite, so any other fragments can jam the face, and delay that by over 100 K. RhO2 leaves as fast as its vapour pressure in the model allows at 375 to 650 °C in RPBE. That rate is an upper bound, and the pressure can be several powers of ten off, so any etching, onset or end of growth there is unsure. At 75 °C in rev-vdW-DF2 the cycles don't settle, but swing, and their mean is given. Such swings need the model's uniform layer, and may not be real. Up to 400 °C the film is etched as RhO2 in only some functionals (375 to 400 °C in RPBE), so that may be their error. At 375 °C that gas's vapour pressure is about 1e-17 Pa in rev-vdW-DF2, 1e-23 Pa in r²SCAN+rVV10, 1e-18 Pa in optB88-vdW and 1e-5 Pa in RPBE. In rev-vdW-DF2 at 50 to 225 and 325 to 650 °C the cycles leave over 1.5 units of adsorbed oxide on each nm². It's crowded by its footprint, a rough rule on which the growth can depend strongly. Near or below the simulated amounts of C* and O*, DFT's layers rebuild the face or react, so their saturation is unsure, and a real face may go on reacting.", "rev-vdW-DF2": 348.0, "r²SCAN+rVV10": 423.0, "optB88-vdW": 348.0}], "agreement": {"margin": 25.0, "all methods": {"on_each_member's_sign": {"agree": 3, "disagree": 0}, "on_each_pair's_order": {"agree": 1, "disagree": 0, "too_close_to_tell": 2}}, "r²SCAN+rVV10 against rev-vdW-DF2": {"on_each_member's_sign": {"agree": 3, "disagree": 0}, "on_each_pair's_order": {"agree": 1, "disagree": 0, "too_close_to_tell": 2}, "mean_difference": 41.7, "mean_absolute_difference_as_percent_of_the_mean_size": 11.4, "mean_absolute_difference_in_changes_between_members_as_percent_of_their_mean_size": 100.0}, "optB88-vdW against rev-vdW-DF2": {"on_each_member's_sign": {"agree": 3, "disagree": 0}, "on_each_pair's_order": {"agree": 2, "disagree": 0, "too_close_to_tell": 1}, "mean_difference": 16.7, "mean_absolute_difference_as_percent_of_the_mean_size": 4.6, "mean_absolute_difference_in_changes_between_members_as_percent_of_their_mean_size": 50.0}}}, {"quantity": "the lowest temperature at which one dose of the precursor by itself leaves a C atom a nm² in broken ligands, in K", "methods_and_checks": ["Our own mean-field simulations of thermal ALD on one face of the film, every 25 °C from 50 to 650 °C, with rate constants from plane-wave DFT: rev-vdW-DF2's structures and vibrations, and each functional's single points. Doses are 10 Pa of the precursor for 2 s and 100 Pa of each co-reactant for 10 s. optB88-vdW is close kin to rev-vdW-DF2, and RPBE has no dispersion, which can give a molecule a false barrier to landing. The model has only the film's own surface and buries free carbon only where a quantity says so, so it can miss the decomposition that ends a real window. It assumes that by-products never return, so that an uphill cycle can run, that a dose of Si or B limits itself, and that just one layer of a compound film can react in a cycle, and mixes freely. It also assumes that H and a co-reactant's own species don't crowd the precursor's, though in DFT's layers they do. Many windows rest on that, so a note gives rev-vdW-DF2's value with shared crowding where it differs. Each cycle has its own list of steps, whose choice can change a carbon-bearing precursor's growth hundreds of times, and decide whether there is any. A full layer can jam, since a step's products need their whole size in it, which can give a false lack of growth. Growth can be very sensitive to those sizes: making one residue 7% smaller cut one cycle's a hundredfold, and giving fragments that differ only in H their own sizes, in place of one, moved some onsets by over 200 K, in several functionals alike. Growth counts as the film's where it's near its composition, the precursor doesn't go on depositing with its residues, and no one foreign solid stays favoured, with over one atom a nm² of its foreign elements on the face, through all the doses (in unlimited growth, the precursor's) of the last cycle, or of most of the last ones where they swing. One usually is after some dose, so a real film may be impure. Growth doesn't count as self-limited where a longer dose of the precursor, or of a co-reactant with Al or Zn, was found to raise the deposit steeply, to several layers. All four functionals put every checked deposition from a halide, a carbonyl or RuO4 too far uphill, by about half of its enthalpy's mean size, so a lack of growth, or etching, may be false even where they agree. This model missed our pass mark against published processes (70% of each outcome right, and temperatures within 50 K, better than guessing their median and 75% in order). So did an earlier version, whose cases guided its changes. It ran at its own doses, on flat faces, and is fitted to no case, but wasn't built blind to any. Growth counted, self-limited or not, at any temperature that the paper tried, unless one foreign solid stayed favoured. The figures are rev-vdW-DF2's. Its new cases are too few for a pass. Of 6 processes that grew the metal, it grew it in 3, but all of those are just old cases with one more dose. In 6 that grew an oxide or a nitride, it grew no metal, but nothing else either. For 7 precursors, its temperatures of decomposition were a mean 219 K from the published ones (42% of the absolute temperature; +162 K with its sign), or 120 K (23%; +40 K) if their carbon can become graphite, against 85 K for guessing their median. Many of the published ones are only upper bounds, and one is disputed. On the old cases, which are no test of the changes, it grew the metal in 19 of the 24 that did (RPBE in 4, and rev-vdW-DF2 in 2 if every adsorbate crowds every other), and wrongly in 3 of the 11 that didn't. It was off by 78 K (16%; +58 K) in 18 lowest reported temperatures of growth, against 47 K for guessing, and by 267 K (50%; +255 K) in 8 of decomposition, or 126 K (24%; +37 K) with graphite, against 86 K. Temperatures outside 50 to 650 °C count as those ends, and without graphite 9 of the 15 precursors didn't decompose below 650 °C. Most of the processes that grew the metal burn the ligands of Ru, Rh or Ir, and none confirms the model's growth from a chloride, or of a silicide or an aluminide. The model also missed our pass mark on published processes for Co, Cu, Ni, Pt, W and four nitrides, with no silicide or aluminide among them. They were listed beforehand, but the model was then changed after runs on closely related cycles, and a few weren't calculated. In rev-vdW-DF2 it grew the metal in 13 of 15 that did (7 if every adsorbate crowds every other, and 4 in RPBE), though two of those were only a Cu precursor's own decomposition. The count stayed at 13 until more of nitrogen's steps were added, which made it 14, but that came after these results had been seen, so the gain is no test. It grew the metal in just 2 of 12 more that had been set aside as poorer tests. It grew a conducting nitride in 2 of 10 that did, and only from 450 °C. Of 28 that gave an oxide, another nitride or nothing, it wrongly grew the conductor in 11 (4 with that crowding), and nothing in 14. With O₂ or O₃ as the only co-reactant, all 12 processes of Co, Cu, Ni and W really gave oxides, but it gave the metal in 7. It was off by a mean 122 K (23% of the absolute temperature; +89 K with its sign) in 11 lowest reported temperatures of growth, most of all on the nitrides, against 79 K for guessing their median. In 11 temperatures of decomposition, many only bounds and none on Cu or Ni, it was off by 264 K (51%; +264 K), or 135 K (26%; +84 K) with graphite, against 66 K. Those figures count as 650 °C the 2 that didn't grow below that, and the 7 that didn't decompose (1 with graphite)."], "members": [{"member": "Rh(100)", "note": "None up to 923 K in RPBE. Perhaps lower in rev-vdW-DF2, r²SCAN+rVV10 and optB88-vdW. The precursor's carbon has no sink in the model's main runs, so any that stays shuts the face, and limits the growth by assumption. A lack of deposition by the precursor alone, or a window's upper end, is therefore no sign that it's stable. In the other limit, if its carbon can also become graphite with no barrier, which may be too easy, the precursor alone first goes on depositing at 175 °C in rev-vdW-DF2. Only bare C atoms and chains become graphite, so any other fragments can jam the face, and delay that by over 100 K. Near or below the simulated amounts of O*, DFT's layers rebuild the face or react, so their saturation is unsure, and a real face may go on reacting.", "rev-vdW-DF2": 323.0, "r²SCAN+rVV10": 323.0, "optB88-vdW": 323.0}, {"member": "Rh(111)", "note": "None up to 923 K in RPBE. Perhaps lower in rev-vdW-DF2, r²SCAN+rVV10 and optB88-vdW. Its outcome depends on steps whose tops weren't found. The precursor's carbon has no sink in the model's main runs, so any that stays shuts the face, and limits the growth by assumption. A lack of deposition by the precursor alone, or a window's upper end, is therefore no sign that it's stable. In the other limit, if its carbon can also become graphite with no barrier, which may be too easy, the precursor alone first goes on depositing at 150 °C in rev-vdW-DF2. Only bare C atoms and chains become graphite, so any other fragments can jam the face, and delay that by over 100 K.", "rev-vdW-DF2": 323.0, "r²SCAN+rVV10": 323.0, "optB88-vdW": 323.0}, {"member": "Rh(211)", "note": "None up to 923 K in RPBE. Perhaps lower in rev-vdW-DF2, r²SCAN+rVV10 and optB88-vdW. In the model all sites are alike, and each fragment and top has the best place that was found, so on this face every site can act as the step's edge, and the terraces have no paths of their own. The precursor's carbon has no sink in the model's main runs, so any that stays shuts the face, and limits the growth by assumption. A lack of deposition by the precursor alone, or a window's upper end, is therefore no sign that it's stable. In the other limit, if its carbon can also become graphite with no barrier, which may be too easy, the precursor alone first goes on depositing at 150 °C in rev-vdW-DF2. Only bare C atoms and chains become graphite, so any other fragments can jam the face, and delay that by over 100 K. Near or below the simulated amounts of C* and O*, DFT's layers rebuild the face or react, so their saturation is unsure, and a real face may go on reacting.", "rev-vdW-DF2": 323.0, "r²SCAN+rVV10": 323.0, "optB88-vdW": 323.0}], "agreement": {"margin": 25.0, "all methods": {"on_each_member's_sign": {"agree": 3, "disagree": 0}, "on_each_pair's_order": {"agree": 0, "disagree": 0, "too_close_to_tell": 3}}, "r²SCAN+rVV10 against rev-vdW-DF2": {"on_each_member's_sign": {"agree": 3, "disagree": 0}, "on_each_pair's_order": {"agree": 0, "disagree": 0, "too_close_to_tell": 3}, "mean_difference": 0.0, "mean_absolute_difference_as_percent_of_the_mean_size": 0.0, "mean_absolute_difference_in_changes_between_members_as_percent_of_their_mean_size": null}, "optB88-vdW against rev-vdW-DF2": {"on_each_member's_sign": {"agree": 3, "disagree": 0}, "on_each_pair's_order": {"agree": 0, "disagree": 0, "too_close_to_tell": 3}, "mean_difference": 0.0, "mean_absolute_difference_as_percent_of_the_mean_size": 0.0, "mean_absolute_difference_in_changes_between_members_as_percent_of_their_mean_size": null}}}, {"quantity": "the lowest temperature at which the precursor by itself goes on depositing if its carbon can also become graphite with no barrier, in K", "methods_and_checks": ["Our own mean-field simulations of thermal ALD on one face of the film, every 25 °C from 50 to 650 °C, with rate constants from plane-wave DFT: rev-vdW-DF2's structures and vibrations, and each functional's single points. Doses are 10 Pa of the precursor for 2 s and 100 Pa of each co-reactant for 10 s. optB88-vdW is close kin to rev-vdW-DF2, and RPBE has no dispersion, which can give a molecule a false barrier to landing. The model has only the film's own surface and buries free carbon only where a quantity says so, so it can miss the decomposition that ends a real window. It assumes that by-products never return, so that an uphill cycle can run, that a dose of Si or B limits itself, and that just one layer of a compound film can react in a cycle, and mixes freely. It also assumes that H and a co-reactant's own species don't crowd the precursor's, though in DFT's layers they do. Many windows rest on that, so a note gives rev-vdW-DF2's value with shared crowding where it differs. Each cycle has its own list of steps, whose choice can change a carbon-bearing precursor's growth hundreds of times, and decide whether there is any. A full layer can jam, since a step's products need their whole size in it, which can give a false lack of growth. Growth can be very sensitive to those sizes: making one residue 7% smaller cut one cycle's a hundredfold, and giving fragments that differ only in H their own sizes, in place of one, moved some onsets by over 200 K, in several functionals alike. Growth counts as the film's where it's near its composition, the precursor doesn't go on depositing with its residues, and no one foreign solid stays favoured, with over one atom a nm² of its foreign elements on the face, through all the doses (in unlimited growth, the precursor's) of the last cycle, or of most of the last ones where they swing. One usually is after some dose, so a real film may be impure. Growth doesn't count as self-limited where a longer dose of the precursor, or of a co-reactant with Al or Zn, was found to raise the deposit steeply, to several layers. All four functionals put every checked deposition from a halide, a carbonyl or RuO4 too far uphill, by about half of its enthalpy's mean size, so a lack of growth, or etching, may be false even where they agree. This model missed our pass mark against published processes (70% of each outcome right, and temperatures within 50 K, better than guessing their median and 75% in order). So did an earlier version, whose cases guided its changes. It ran at its own doses, on flat faces, and is fitted to no case, but wasn't built blind to any. Growth counted, self-limited or not, at any temperature that the paper tried, unless one foreign solid stayed favoured. The figures are rev-vdW-DF2's. Its new cases are too few for a pass. Of 6 processes that grew the metal, it grew it in 3, but all of those are just old cases with one more dose. In 6 that grew an oxide or a nitride, it grew no metal, but nothing else either. For 7 precursors, its temperatures of decomposition were a mean 219 K from the published ones (42% of the absolute temperature; +162 K with its sign), or 120 K (23%; +40 K) if their carbon can become graphite, against 85 K for guessing their median. Many of the published ones are only upper bounds, and one is disputed. On the old cases, which are no test of the changes, it grew the metal in 19 of the 24 that did (RPBE in 4, and rev-vdW-DF2 in 2 if every adsorbate crowds every other), and wrongly in 3 of the 11 that didn't. It was off by 78 K (16%; +58 K) in 18 lowest reported temperatures of growth, against 47 K for guessing, and by 267 K (50%; +255 K) in 8 of decomposition, or 126 K (24%; +37 K) with graphite, against 86 K. Temperatures outside 50 to 650 °C count as those ends, and without graphite 9 of the 15 precursors didn't decompose below 650 °C. Most of the processes that grew the metal burn the ligands of Ru, Rh or Ir, and none confirms the model's growth from a chloride, or of a silicide or an aluminide. The model also missed our pass mark on published processes for Co, Cu, Ni, Pt, W and four nitrides, with no silicide or aluminide among them. They were listed beforehand, but the model was then changed after runs on closely related cycles, and a few weren't calculated. In rev-vdW-DF2 it grew the metal in 13 of 15 that did (7 if every adsorbate crowds every other, and 4 in RPBE), though two of those were only a Cu precursor's own decomposition. The count stayed at 13 until more of nitrogen's steps were added, which made it 14, but that came after these results had been seen, so the gain is no test. It grew the metal in just 2 of 12 more that had been set aside as poorer tests. It grew a conducting nitride in 2 of 10 that did, and only from 450 °C. Of 28 that gave an oxide, another nitride or nothing, it wrongly grew the conductor in 11 (4 with that crowding), and nothing in 14. With O₂ or O₃ as the only co-reactant, all 12 processes of Co, Cu, Ni and W really gave oxides, but it gave the metal in 7. It was off by a mean 122 K (23% of the absolute temperature; +89 K with its sign) in 11 lowest reported temperatures of growth, most of all on the nitrides, against 79 K for guessing their median. In 11 temperatures of decomposition, many only bounds and none on Cu or Ni, it was off by 264 K (51%; +264 K), or 135 K (26%; +84 K) with graphite, against 66 K. Those figures count as 650 °C the 2 that didn't grow below that, and the 7 that didn't decompose (1 with graphite)."], "members": [{"member": "Rh(100)", "note": "No temperature can be given in RPBE. The precursor's carbon has no sink in the model's main runs, so any that stays shuts the face, and limits the growth by assumption. A lack of deposition by the precursor alone, or a window's upper end, is therefore no sign that it's stable. In the other limit, if its carbon can also become graphite with no barrier, which may be too easy, the precursor alone first goes on depositing at 175 °C in rev-vdW-DF2. Only bare C atoms and chains become graphite, so any other fragments can jam the face, and delay that by over 100 K. Near or below the simulated amounts of O*, DFT's layers rebuild the face or react, so their saturation is unsure, and a real face may go on reacting.", "rev-vdW-DF2": 448.0, "r²SCAN+rVV10": 473.0, "optB88-vdW": 423.0}, {"member": "Rh(111)", "note": "No temperature can be given in RPBE. Its outcome depends on steps whose tops weren't found. The precursor's carbon has no sink in the model's main runs, so any that stays shuts the face, and limits the growth by assumption. A lack of deposition by the precursor alone, or a window's upper end, is therefore no sign that it's stable. In the other limit, if its carbon can also become graphite with no barrier, which may be too easy, the precursor alone first goes on depositing at 150 °C in rev-vdW-DF2. Only bare C atoms and chains become graphite, so any other fragments can jam the face, and delay that by over 100 K.", "rev-vdW-DF2": 423.0, "r²SCAN+rVV10": 448.0, "optB88-vdW": 423.0}, {"member": "Rh(211)", "note": "No temperature can be given in RPBE. In the model all sites are alike, and each fragment and top has the best place that was found, so on this face every site can act as the step's edge, and the terraces have no paths of their own. The precursor's carbon has no sink in the model's main runs, so any that stays shuts the face, and limits the growth by assumption. A lack of deposition by the precursor alone, or a window's upper end, is therefore no sign that it's stable. In the other limit, if its carbon can also become graphite with no barrier, which may be too easy, the precursor alone first goes on depositing at 150 °C in rev-vdW-DF2. Only bare C atoms and chains become graphite, so any other fragments can jam the face, and delay that by over 100 K. Near or below the simulated amounts of C* and O*, DFT's layers rebuild the face or react, so their saturation is unsure, and a real face may go on reacting.", "rev-vdW-DF2": 423.0, "r²SCAN+rVV10": 448.0, "optB88-vdW": 423.0}], "agreement": {"margin": 25.0, "all methods": {"on_each_member's_sign": {"agree": 3, "disagree": 0}, "on_each_pair's_order": {"agree": 0, "disagree": 0, "too_close_to_tell": 3}}, "r²SCAN+rVV10 against rev-vdW-DF2": {"on_each_member's_sign": {"agree": 3, "disagree": 0}, "on_each_pair's_order": {"agree": 0, "disagree": 0, "too_close_to_tell": 3}, "mean_difference": 25.0, "mean_absolute_difference_as_percent_of_the_mean_size": 5.8, "mean_absolute_difference_in_changes_between_members_as_percent_of_their_mean_size": null}, "optB88-vdW against rev-vdW-DF2": {"on_each_member's_sign": {"agree": 3, "disagree": 0}, "on_each_pair's_order": {"agree": 0, "disagree": 0, "too_close_to_tell": 3}, "mean_difference": -8.33, "mean_absolute_difference_as_percent_of_the_mean_size": 1.9, "mean_absolute_difference_in_changes_between_members_as_percent_of_their_mean_size": null}}}, {"quantity": "the width of the film's window of self-limited growth up to 400 °C, in K (25 for each temperature in it)", "methods_and_checks": ["Our own mean-field simulations of thermal ALD on one face of the film, every 25 °C from 50 to 650 °C, with rate constants from plane-wave DFT: rev-vdW-DF2's structures and vibrations, and each functional's single points. Doses are 10 Pa of the precursor for 2 s and 100 Pa of each co-reactant for 10 s. optB88-vdW is close kin to rev-vdW-DF2, and RPBE has no dispersion, which can give a molecule a false barrier to landing. The model has only the film's own surface and buries free carbon only where a quantity says so, so it can miss the decomposition that ends a real window. It assumes that by-products never return, so that an uphill cycle can run, that a dose of Si or B limits itself, and that just one layer of a compound film can react in a cycle, and mixes freely. It also assumes that H and a co-reactant's own species don't crowd the precursor's, though in DFT's layers they do. Many windows rest on that, so a note gives rev-vdW-DF2's value with shared crowding where it differs. Each cycle has its own list of steps, whose choice can change a carbon-bearing precursor's growth hundreds of times, and decide whether there is any. A full layer can jam, since a step's products need their whole size in it, which can give a false lack of growth. Growth can be very sensitive to those sizes: making one residue 7% smaller cut one cycle's a hundredfold, and giving fragments that differ only in H their own sizes, in place of one, moved some onsets by over 200 K, in several functionals alike. Growth counts as the film's where it's near its composition, the precursor doesn't go on depositing with its residues, and no one foreign solid stays favoured, with over one atom a nm² of its foreign elements on the face, through all the doses (in unlimited growth, the precursor's) of the last cycle, or of most of the last ones where they swing. One usually is after some dose, so a real film may be impure. Growth doesn't count as self-limited where a longer dose of the precursor, or of a co-reactant with Al or Zn, was found to raise the deposit steeply, to several layers. All four functionals put every checked deposition from a halide, a carbonyl or RuO4 too far uphill, by about half of its enthalpy's mean size, so a lack of growth, or etching, may be false even where they agree. This model missed our pass mark against published processes (70% of each outcome right, and temperatures within 50 K, better than guessing their median and 75% in order). So did an earlier version, whose cases guided its changes. It ran at its own doses, on flat faces, and is fitted to no case, but wasn't built blind to any. Growth counted, self-limited or not, at any temperature that the paper tried, unless one foreign solid stayed favoured. The figures are rev-vdW-DF2's. Its new cases are too few for a pass. Of 6 processes that grew the metal, it grew it in 3, but all of those are just old cases with one more dose. In 6 that grew an oxide or a nitride, it grew no metal, but nothing else either. For 7 precursors, its temperatures of decomposition were a mean 219 K from the published ones (42% of the absolute temperature; +162 K with its sign), or 120 K (23%; +40 K) if their carbon can become graphite, against 85 K for guessing their median. Many of the published ones are only upper bounds, and one is disputed. On the old cases, which are no test of the changes, it grew the metal in 19 of the 24 that did (RPBE in 4, and rev-vdW-DF2 in 2 if every adsorbate crowds every other), and wrongly in 3 of the 11 that didn't. It was off by 78 K (16%; +58 K) in 18 lowest reported temperatures of growth, against 47 K for guessing, and by 267 K (50%; +255 K) in 8 of decomposition, or 126 K (24%; +37 K) with graphite, against 86 K. Temperatures outside 50 to 650 °C count as those ends, and without graphite 9 of the 15 precursors didn't decompose below 650 °C. Most of the processes that grew the metal burn the ligands of Ru, Rh or Ir, and none confirms the model's growth from a chloride, or of a silicide or an aluminide. The model also missed our pass mark on published processes for Co, Cu, Ni, Pt, W and four nitrides, with no silicide or aluminide among them. They were listed beforehand, but the model was then changed after runs on closely related cycles, and a few weren't calculated. In rev-vdW-DF2 it grew the metal in 13 of 15 that did (7 if every adsorbate crowds every other, and 4 in RPBE), though two of those were only a Cu precursor's own decomposition. The count stayed at 13 until more of nitrogen's steps were added, which made it 14, but that came after these results had been seen, so the gain is no test. It grew the metal in just 2 of 12 more that had been set aside as poorer tests. It grew a conducting nitride in 2 of 10 that did, and only from 450 °C. Of 28 that gave an oxide, another nitride or nothing, it wrongly grew the conductor in 11 (4 with that crowding), and nothing in 14. With O₂ or O₃ as the only co-reactant, all 12 processes of Co, Cu, Ni and W really gave oxides, but it gave the metal in 7. It was off by a mean 122 K (23% of the absolute temperature; +89 K with its sign) in 11 lowest reported temperatures of growth, most of all on the nitrides, against 79 K for guessing their median. In 11 temperatures of decomposition, many only bounds and none on Cu or Ni, it was off by 264 K (51%; +264 K), or 135 K (26%; +84 K) with graphite, against 66 K. Those figures count as 650 °C the 2 that didn't grow below that, and the 7 that didn't decompose (1 with graphite)."], "members": [{"member": "Rh(100)", "note": "With shared crowding, 0 K. The precursor's own deposition leaves 100 K of rev-vdW-DF2's window if its carbon can also become graphite with no barrier. At 250 °C rev-vdW-DF2 favours solid C after Rh(C2H4)2(acac), by 0.66 eV an atom; and RhO2 after O3, by 0.48 eV an atom. The model keeps such atoms on top, for another dose to remove, so a real film may be less pure, or that solid. The precursor's carbon has no sink in the model's main runs, so any that stays shuts the face, and limits the growth by assumption. A lack of deposition by the precursor alone, or a window's upper end, is therefore no sign that it's stable. In the other limit, if its carbon can also become graphite with no barrier, which may be too easy, the precursor alone first goes on depositing at 175 °C in rev-vdW-DF2. Only bare C atoms and chains become graphite, so any other fragments can jam the face, and delay that by over 100 K. RhO2 leaves as fast as its vapour pressure in the model allows at 350 to 450 °C in RPBE. That rate is an upper bound, and the pressure can be several powers of ten off, so any etching, onset or end of growth there is unsure. Up to 400 °C the film is etched as RhO2 in only some functionals (375 to 400 °C in RPBE), so that may be their error. At 375 °C that gas's vapour pressure is about 1e-17 Pa in rev-vdW-DF2, 1e-23 Pa in r²SCAN+rVV10, 1e-18 Pa in optB88-vdW and 1e-5 Pa in RPBE. Near or below the simulated amounts of O*, DFT's layers rebuild the face or react, so their saturation is unsure, and a real face may go on reacting.", "rev-vdW-DF2": 350.0, "r²SCAN+rVV10": 325.0, "optB88-vdW": 325.0, "RPBE": 0.0}, {"member": "Rh(111)", "note": "With shared crowding, 50 K. The precursor's own deposition leaves 50 K of rev-vdW-DF2's window if its carbon can also become graphite with no barrier. At 275 °C rev-vdW-DF2 favours solid C after Rh(C2H4)2(acac), by 1.02 eV an atom; and RhO2 after O3, by 1.21 eV an atom. The model keeps such atoms on top, for another dose to remove, so a real film may be less pure, or that solid. Its outcome depends on steps whose tops weren't found. The precursor's carbon has no sink in the model's main runs, so any that stays shuts the face, and limits the growth by assumption. A lack of deposition by the precursor alone, or a window's upper end, is therefore no sign that it's stable. In the other limit, if its carbon can also become graphite with no barrier, which may be too easy, the precursor alone first goes on depositing at 150 °C in rev-vdW-DF2. Only bare C atoms and chains become graphite, so any other fragments can jam the face, and delay that by over 100 K. RhO2 leaves as fast as its vapour pressure in the model allows at 350 °C in RPBE. That rate is an upper bound, and the pressure can be several powers of ten off, so any etching, onset or end of growth there is unsure. ", "rev-vdW-DF2": 300.0, "r²SCAN+rVV10": 275.0, "optB88-vdW": 275.0, "RPBE": 0.0}, {"member": "Rh(211)", "note": "With shared crowding, 0 K. The precursor's own deposition leaves 75 K of rev-vdW-DF2's window if its carbon can also become graphite with no barrier. At 250 °C rev-vdW-DF2 favours solid C after Rh(C2H4)2(acac), by 0.89 eV an atom; and RhO2 after O3, by 1.07 eV an atom. The model keeps such atoms on top, for another dose to remove, so a real film may be less pure, or that solid. In the model all sites are alike, and each fragment and top has the best place that was found, so on this face every site can act as the step's edge, and the terraces have no paths of their own. The precursor's carbon has no sink in the model's main runs, so any that stays shuts the face, and limits the growth by assumption. A lack of deposition by the precursor alone, or a window's upper end, is therefore no sign that it's stable. In the other limit, if its carbon can also become graphite with no barrier, which may be too easy, the precursor alone first goes on depositing at 150 °C in rev-vdW-DF2. Only bare C atoms and chains become graphite, so any other fragments can jam the face, and delay that by over 100 K. RhO2 leaves as fast as its vapour pressure in the model allows at 375 to 650 °C in RPBE. That rate is an upper bound, and the pressure can be several powers of ten off, so any etching, onset or end of growth there is unsure. At 75 °C in rev-vdW-DF2 the cycles don't settle, but swing, and their mean is given. Such swings need the model's uniform layer, and may not be real. Up to 400 °C the film is etched as RhO2 in only some functionals (375 to 400 °C in RPBE), so that may be their error. At 375 °C that gas's vapour pressure is about 1e-17 Pa in rev-vdW-DF2, 1e-23 Pa in r²SCAN+rVV10, 1e-18 Pa in optB88-vdW and 1e-5 Pa in RPBE. In rev-vdW-DF2 at 50 to 225 and 325 to 650 °C the cycles leave over 1.5 units of adsorbed oxide on each nm². It's crowded by its footprint, a rough rule on which the growth can depend strongly. Near or below the simulated amounts of C* and O*, DFT's layers rebuild the face or react, so their saturation is unsure, and a real face may go on reacting.", "rev-vdW-DF2": 350.0, "r²SCAN+rVV10": 275.0, "optB88-vdW": 350.0, "RPBE": 0.0}], "agreement": {"margin": 25.0, "all methods but RPBE": {"on_each_member's_sign": {"agree": 3, "disagree": 0}, "on_each_pair's_order": {"agree": 1, "disagree": 0, "too_close_to_tell": 2}}, "all methods": {"on_each_member's_sign": {"agree": 0, "disagree": 0, "too_close_to_tell": 3}, "on_each_pair's_order": {"agree": 0, "disagree": 0, "too_close_to_tell": 3}}, "r²SCAN+rVV10 against rev-vdW-DF2": {"on_each_member's_sign": {"agree": 3, "disagree": 0}, "on_each_pair's_order": {"agree": 1, "disagree": 0, "too_close_to_tell": 2}, "mean_difference": -41.7, "mean_absolute_difference_as_percent_of_the_mean_size": 12.5, "mean_absolute_difference_in_changes_between_members_as_percent_of_their_mean_size": 100.0}, "optB88-vdW against rev-vdW-DF2": {"on_each_member's_sign": {"agree": 3, "disagree": 0}, "on_each_pair's_order": {"agree": 2, "disagree": 0, "too_close_to_tell": 1}, "mean_difference": -16.7, "mean_absolute_difference_as_percent_of_the_mean_size": 5.0, "mean_absolute_difference_in_changes_between_members_as_percent_of_their_mean_size": 50.0}, "RPBE against rev-vdW-DF2": {"on_each_member's_sign": {"agree": 0, "disagree": 0, "too_close_to_tell": 3}, "on_each_pair's_order": {"agree": 0, "disagree": 0, "too_close_to_tell": 3}, "mean_difference": -333.0, "mean_absolute_difference_as_percent_of_the_mean_size": 100.0, "mean_absolute_difference_in_changes_between_members_as_percent_of_their_mean_size": 100.0}}}]}